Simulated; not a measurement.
{"material": "amorphous Si₇₈Sc₁₃Ti₉ oxide", "family": "silicate, aluminate and oxynitride glasses", "design": {"Al": 0, "Mg": 0, "Sr": 0, "La": 0, "Y": 0, "Sc": 13, "Ta": 0, "Ti": 9, "nitrogen": 0}, "nominal_atomic_percent": {"Si": 26.58, "Sc": 4.43, "Ti": 3.07, "O": 65.93}, "method": "One small cell of this glass, which a learned potential quenched from the melt. r²SCAN in the DFT code relaxed the atoms without spin, in a cell whose volume the potential had set, and HSE06 was run on the result. A gap lies between a cell's highest filled and lowest empty levels at Γ, so tail and defect states count. The formation energy is from the elements' crystals and O₂ and N₂ molecules, with no correction. The quench is many orders of magnitude faster than any real melt's, and the glass has no hydrogen or pores, so a deposited film may be denser or lighter. This composition may crystallise or unmix when it is really melted.", "check_against_measurements": "None of these values has been checked against measurements.", "atoms_in_the_cell": {"O": 52, "Sc": 4, "Si": 21, "Ti": 2}, "shows_crystalline_order": false, "formation_energy_ev_per_atom": -3.012, "r2scan_gap_ev": 3.271, "hse06_gap_ev": 4.581, "relaxation": {"converged": true, "steps": 9, "energy_change_ev": -0.138, "largest_force_left_ev_per_angstrom": 0.039}, "structure_from_the_learned_potential": {"cubic_cell_side_angstrom": 10.576, "positions_angstrom": {"O": [[7.62, 6.326, 8.521], [6.02, 4.265, 3.225], [7.884, 2.42, 9.325], [8.281, 5.563, 0.357], [10.174, 0.01, 0.406], [3.466, 4.712, 6.814], [3.384, 3.75, 3.503], [6.762, 10.256, 1.905], [0.247, 1.22, 2.599], [4.343, 3.75, 1.09], [2.001, 2.401, 1.066], [3.316, 8.74, 3.966], [5.644, 3.596, 8.218], [10.351, 8.786, 6.794], [2.984, 0.467, 5.109], [9.923, 2.839, 0.677], [1.117, 4.106, 7.59], [5.481, 7.015, 0.202], [2.529, 1.875, 7.261], [0.744, 3.823, 2.822], [6.932, 0.888, 4.22], [7.145, 8.329, 3.611], [1.508, 2.532, 4.893], [0.083, 6.72, 0.925], [1.992, 4.945, 0.614], [1.364, 6.638, 6.975], [2.137, 6.873, 2.508], [2.481, 8.901, 6.475], [5.882, 0.852, 8.447], [5.076, 1.815, 2.664], [9.208, 9.732, 2.735], [0.576, 2.007, 9.047], [4.155, 5.681, 9.086], [8.231, 7.836, 1.264], [7.09, 8.199, 6.768], [0.902, 7.95, 4.607], [7.168, 8.849, 9.517], [7.958, 5.81, 5.793], [5.034, 9.594, 5.935], [7.505, 2.216, 1.817], [2.936, 3.25, 9.406], [8.955, 5.68, 2.869], [7.216, 2.181, 6.678], [0.516, 0.608, 6.228], [1.62, 5.052, 5.023], [4.355, 8.408, 8.858], [1.191, 9.331, 2.336], [9.366, 0.186, 8.284], [8.608, 2.891, 4.623], [5.644, 5.95, 6.916], [8.61, 0.164, 5.801], [2.692, 7.314, 0.001]], "Sc": [[7.803, 4.709, 4.167], [6.907, 9.379, 5.185], [5.815, 9.469, 8.143], [8.058, 3.52, 0.483]], "Si": [[10.524, 10.327, 1.993], [1.79, 2.824, 8.346], [7.795, 9.046, 2.344], [4.752, 3.446, 2.671], [3.513, 9.543, 5.382], [1.853, 3.819, 4.02], [2.876, 3.61, 0.405], [9.88, 10.336, 6.825], [1.887, 8.24, 3.337], [1.713, 6.475, 0.99], [6.611, 2.251, 8.198], [4.758, 4.92, 7.787], [1.905, 5.15, 6.617], [1.894, 1.351, 5.875], [0.549, 2.587, 1.782], [7.166, 6.554, 6.964], [6.57, 1.176, 2.593], [9.156, 6.403, 1.473], [7.922, 1.664, 5.339], [1.116, 8.046, 6.221], [4.14, 7.149, 9.818]], "Ti": [[7.179, 7.217, 10.099], [9.683, 1.268, 9.718]]}}, "structure_relaxed_by_dft": {"cubic_cell_side_angstrom": 10.576, "positions_angstrom": {"O": [[7.483, 6.31, 8.555], [6.031, 4.205, 3.288], [7.897, 2.411, 9.302], [8.282, 5.522, 0.385], [10.208, 0.061, 0.382], [3.463, 4.655, 6.797], [3.373, 3.718, 3.511], [6.754, 10.222, 1.916], [0.228, 1.23, 2.619], [4.357, 3.704, 1.124], [1.98, 2.399, 1.097], [3.324, 8.816, 3.928], [5.661, 3.601, 8.181], [10.369, 8.773, 6.761], [3.034, 0.524, 5.13], [9.917, 2.843, 0.693], [1.124, 4.137, 7.594], [5.419, 7.001, 0.172], [2.548, 1.892, 7.307], [0.726, 3.818, 2.859], [6.975, 0.867, 4.206], [7.215, 8.341, 3.664], [1.497, 2.556, 4.949], [0.072, 6.702, 0.955], [2.018, 4.937, 0.69], [1.425, 6.658, 6.963], [2.175, 6.925, 2.479], [2.493, 8.935, 6.433], [5.877, 0.857, 8.437], [5.067, 1.767, 2.707], [9.229, 9.729, 2.678], [0.55, 2.057, 9.016], [4.129, 5.676, 9.038], [8.203, 7.813, 1.279], [7.07, 8.21, 6.807], [0.94, 7.964, 4.577], [7.075, 8.823, 9.543], [7.962, 5.824, 5.84], [5.044, 9.598, 5.91], [7.46, 2.189, 1.775], [2.914, 3.256, 9.449], [8.945, 5.704, 2.904], [7.244, 2.168, 6.658], [0.565, 0.604, 6.261], [1.627, 5.08, 5.011], [4.31, 8.377, 8.794], [1.205, 9.361, 2.303], [9.384, 0.161, 8.269], [8.633, 2.9, 4.606], [5.606, 5.962, 6.855], [8.653, 0.156, 5.78], [2.637, 7.301, 10.52]], "Sc": [[7.807, 4.72, 4.212], [6.922, 9.379, 5.22], [5.771, 9.458, 8.161], [8.05, 3.493, 0.477]], "Si": [[10.54, 10.353, 1.967], [1.801, 2.865, 8.353], [7.805, 9.036, 2.353], [4.761, 3.4, 2.712], [3.532, 9.582, 5.358], [1.851, 3.818, 4.036], [2.882, 3.594, 0.454], [9.915, 10.326, 6.801], [1.911, 8.282, 3.309], [1.706, 6.481, 0.991], [6.612, 2.242, 8.166], [4.758, 4.922, 7.75], [1.924, 5.157, 6.603], [1.931, 1.378, 5.907], [0.53, 2.599, 1.807], [7.123, 6.56, 6.984], [6.56, 1.145, 2.585], [9.136, 6.373, 1.487], [7.957, 1.662, 5.305], [1.151, 8.053, 6.189], [4.092, 7.135, 9.776]], "Ti": [[7.128, 7.2, 10.134], [9.693, 1.268, 9.67]]}}, "run_times": ["a learned potential's quench at 7 K/ps in LAMMPS, 4 melts to a run, 4 runs (399 atoms): 3,523 to 4,602 s each on 4 vCPUs (AMD EPYC).", "a learned potential's quench of 6 small cells in LAMMPS (79 atoms): 193 s on 4 vCPUs (AMD EPYC).", "r²SCAN relaxation, 6 runs (79 to 82 atoms): 66 to 145 s each on 16 vCPUs (Intel Xeon).", "r²SCAN single point, 6 runs (79 to 82 atoms): 7 to 21 s each on 16 vCPUs (Intel Xeon).", "HSE06 single point, 6 runs (79 to 82 atoms): 18 to 39 s each on 16 vCPUs (Intel Xeon)."]}